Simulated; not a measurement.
{"formula": "La3CBi", "space_group": "Pnma", "property": "orbital make-up of the electronic states", "method": {"name": "r²SCAN+rVV10, with Löwdin's projections of the states", "program": "our DFT code", "known_error": "In our tests on 61 crystals, our DFT code and VASP agreed within 0.05 eV on a centre and 1 point on a share nine times in ten, but another choice of orbitals often changes a share by 10 to 60% of itself, and typically moves a centre by 0.1 eV, or by 0.3 for an early metal's d and 0.7 for a metal's p."}, "notes": ["Our DFT code projects the states on free atoms' orbitals, made orthogonal by Löwdin's method, and our own script averages over energy, so counts and shares are approximate.", "A shell's centre is the mean energy of the middle 80% of its filled states, over all its element's atoms, and its marks are the means around their 10% and 90% points. Its count includes its share of the bonds, so a formally empty shell has one too.", "Energies are from the Fermi level, and states are counted down to −12 eV, or −17 for La 5d, C 2p, Bi 6s and Bi 6p. A shell may have gaps between its marks, so its centre is a mean and needn't be a level. Weight in a distant band can pull a mark far out, and the centre too.", "Densities of states are of both spins, and are converged to about 5%, except beside narrow peaks and in dips. Those at the Fermi level are averaged over about 0.1 eV, so beside a steep edge they take in its tail.", "The rest of the states lies in shells that aren't named, such as most elements' outer s, or in no orbital, as between the atoms. Most metals' empty p shells aren't projected on, so their neighbours' counts and shares take in part of that weight.", "The d shell of La is wide enough to take in part of the neighbours' states, so its weight in the filled states and at the Fermi level can be too high.", "The f shell of La is empty in the free atom, so its count is mixed in from other states, and its weight in the filled states and at the Fermi level depends much on the projection.", "These states are calculated without spin–orbit coupling, which would split Bi 6p."], "structure": {"cell": {"a": 8.692, "b": 4.23, "c": 15.323}, "sites": [["La", "4c", 0.0238, 0.25, 0.0986], ["La", "4c", 0.1797, 0.25, 0.5034], ["La", "4c", 0.2876, 0.25, 0.7997], ["C", "4c", 0.1515, 0.25, 0.94], ["Bi", "4c", 0.4154, 0.25, 0.17]], "relaxed_in": "r²SCAN+rVV10", "starting_structure": "a guess, made by putting other elements into another crystal's structure, and relaxing or resizing it with learned potentials"}, "values": {"filled_shells": {"La 5d": {"electrons_per_atom": 2.1, "centre_eV": null, "lower_mark_eV": null, "upper_mark_eV": -0.2}, "La 4f": {"electrons_per_atom": 0.2, "centre_eV": -1.56, "lower_mark_eV": -4.8, "upper_mark_eV": -0.2}, "C 2p": {"electrons_per_atom": 3.1, "centre_eV": -1.75, "lower_mark_eV": -2.8, "upper_mark_eV": -1.2}, "Bi 6s": {"electrons_per_atom": 1.6, "centre_eV": -10.74, "lower_mark_eV": -11.0, "upper_mark_eV": -10.5}, "Bi 6p": {"electrons_per_atom": 3.7, "centre_eV": -2.33, "lower_mark_eV": -3.3, "upper_mark_eV": -1.1}}, "states_at_the_fermi_level_per_eV_per_atom": 0.35, "mean_states_per_eV_per_atom_in_ranges_from_the_fermi_level": {"−1.5 to 0 eV": 0.66, "−0.3 to 0 eV": 0.89, "0 to 0.3 eV": 0.45, "0 to 1.5 eV": 0.87}, "shares_at_the_fermi_level_percent": {"La 5d": 76, "La 4f": 7, "Bi 6p": 5, "C 2p": 4, "the rest": 8}, "states_at_the_fermi_level_per_eV_per_atom_of_its_element": {"La 5d": 0.45, "La 4f": 0.038, "C 2p": 0.07, "Bi 6s": 0.005, "Bi 6p": 0.089}}, "ground_state": {"method": "r²SCAN+rVV10", "program": "our DFT code", "energy_above_hull_meV_per_atom": 0, "magnetic_order": "none"}, "notes_on_the_results": {"notes": ["Part of La 5d lies far down, among the s bands, which pull its lower mark down to −6.8 eV, and can pull its centre too, which comes out at −1.86 eV, so neither is given as a value.", "Within 1.5 eV of the Fermi level the density of states, per eV and atom and averaged over about 0.1 eV, is highest (1.40) at −1.45 eV. It stays above half of that from −2.78 to −1.12 eV, which reaches beyond those 1.5 eV. Within 1.5 eV of the Fermi level it is lowest (0.092) at −0.65 eV."]}, "run_times": {"this_property": ["Our DFT code, r²SCAN+rVV10 single point with density of states (20 atoms, 108 k-points, 640-point k-mesh for the density of states): 2.0 min on 16 vCPUs (AMD EPYC)."]}}